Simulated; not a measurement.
{"material": "Pnma LaFeO₃(100) on F-43m InAs(110)", "family": "junctions of semiconductors and insulators", "design": {"substrate": "InAs", "film": "LaFeO3", "fit": 1}, "method": "One abrupt interface between two stoichiometric slabs in vacuum, at 0 K, with the film strained to the substrate. Indices are on the axes of each space group's standard setting. Each crystal was relaxed beforehand in r²SCAN+rVV10 in VASP. The learned potential PET-MAD ranked its faces and endings, and with D3 chose the arrangement, and but for magnetic metals and some other magnets set the film's thinning and inner displacements and each slab's far face, which DFT holds as they are. r²SCAN+rVV10 in our DFT code (PAW, 480 eV, dipole correction) relaxed up to 6 Å on each side of the interface, and the same atoms of each slab alone, for up to three pairs of endings. The values are those of the pair with the highest work of separation less the cost of its two cuts, which is the potential's less what the bare slabs gain in DFT. Band edges are those of the unstrained bulk crystals in HSE06, plus any spin–orbit shift from r²SCAN in VASP, lined up by the atoms' potentials in each slab's middle, and followed to the interface along any field there.", "check_against_measurements": {"summary": "The valence offsets were compared with published measurements on 103 pairs, whatever face was measured, and the conduction offsets on 40, many of them derived from measured gaps. They were 0.91 and 0.93 eV off (root mean square). Half of the valence offsets were within 0.38 eV, but 19 missed by over 1 eV, and the worst by 3.9 eV. Sorted afterwards, those with a face that is said to be made neutral by a partly filled plane, or with a warning of a field, did no better than predicting no change, and those with a gap of over 6 eV were about 1.2 eV off. The work and the dipole are unchecked. About a fifth of the library was added after this comparison: most of its magnets, ordered alloys and semimetals, every crystal of over 24 atoms, and those with Pr, Nd or a noble gas.", "properties": {"valence offset": {"bar": "missed, with a mean error in a change of 0.92 eV, against a bar of 0.35 and 1.76 for predicting no change", "least_change_taken_as_resolved": "0.95 eV"}, "conduction offset": {"bar": "missed, with a mean error in a change of 0.70 eV, against a bar of 0.35 and 1.42 for predicting no change", "least_change_taken_as_resolved": "0.95 eV"}}}, "known_limit": "Our DFT code often warns that a k-mesh, which is shifted off Γ, lacks the crystal's symmetry. For 107 bulk crystals with that warning, the HSE06 gaps were within 0.1 eV of VASP's. Its effect on the slabs is untested.", "warnings": ["HSE06 can miss a magnet's gap by over 1 eV. It makes those of iron(III)'s and chromium(III)'s oxides too wide, and those of manganese(II)'s compounds too narrow.", "Nothing tests how far the two crystals would react in time, or whether this interface could be grown. Other faces, endings or oxygen contents can give very different values."], "caution": "Some of these results are doubtful; see the notes after them.", "substrate": {"formula": "InAs", "space_group": "F-43m", "lattice_lengths_A": [6.088, 6.088, 6.088], "face": "(110)", "cells_in_the_ending": 1, "outer_planes_before_relaxing": "InAs, InAs at 2.2 Å", "on_the_relaxed_bare_face": "each element's outermost atom lies at a depth of 0.0 Å for As and 0.7 Å for In", "hse06_gap_eV": 0.29, "r2scan_rvv10_gap_without_spin_orbit_coupling_eV": 0.12, "spin_orbit_coupling_included": true, "bare_ionisation_energy_eV": 5.13, "bare_electron_affinity_eV": 4.84}, "film": {"formula": "LaFeO3", "space_group": "Pnma", "lattice_lengths_A": [5.544, 7.82, 5.533], "face": "(100)", "cells_in_the_ending": 1, "outer_planes_before_relaxing": "O, O at 0.4 Å, LaFe₂O₂ at 1.5 Å, La at 1.7 Å (the cut goes through a plane of O₂, and leaves it partly filled, with O)", "on_the_relaxed_bare_face": "each element's outermost atom lies at a depth of 0.0 Å for O, 1.0 Å for Fe and 1.1 Å for La", "space_group_note": "The group is that without the spins. The cell was relaxed in a magnetic order of lower symmetry.", "note": "The lattice lengths are the unstrained crystal's, and the bare levels the strained film's.", "hse06_gap_eV": 3.66, "r2scan_rvv10_gap_without_spin_orbit_coupling_eV": 1.7, "spin_orbit_coupling_included": false, "bare_ionisation_energy_eV": 7.12, "bare_electron_affinity_eV": 3.46}, "fit": "2 cells of LaFeO₃(100) on 3 of InAs(110), with [010] along [1-1-2], in 78.6 Å² and 206 atoms; the film is strained by −4.7% and −4.7% in the plane and +4.3% along its normal", "values": {"valence_offset_eV": -2.02, "conduction_offset_eV": 1.35, "work_of_separation_J_per_m2": 0.75, "shortest_distance_across_A": 2.16, "interface_dipole_eV": -0.03, "alignment": "straddling (type I), with the lower conduction edge in InAs and the higher valence edge in InAs"}, "standard_errors": {}, "definitions": {"valence_offset_eV": "The film's valence edge less the substrate's.", "conduction_offset_eV": "The film's conduction edge less the substrate's.", "work_of_separation_J_per_m2": "The energy to part the interface into two relaxed slabs, with the film still strained.", "shortest_distance_across_A": "The shortest distance between an atom of the substrate and one of the film.", "interface_dipole_eV": "How far joining raises the film's levels against the substrate's, from where a common vacuum level puts them."}, "search": ["the learned potential PET-MAD, with D3's dispersion, relaxed 48 placings of 2 pairs of endings, and has a work of separation of 0.81 J/m² for this one", "InAs ends, before relaxing and in one cell of its face, in InAs, InAs at 2.2 Å", "LaFeO₃ ends, before relaxing and in one cell of its face, in O, O at 0.4 Å, LaFe₂O₂ at 1.5 Å, La at 1.7 Å (the cut goes through a plane of O₂, and leaves it partly filled, with O)", "the potential has no spin, and was given Ga in place of Fe"], "other_endings": ["in the same DFT with LaFeO₃ ending in O₂, LaFe₂O₂ at 1.2 Å, La at 1.4 Å, O₂ at 2.4 Å, which ranks 0.19 J/m² behind: valence offset −1.86 eV, conduction offset +1.51 eV, dipole −0.58 eV and work of separation 0.49 J/m², with a bare ionisation energy of 6.41 eV for LaFeO₃ and O–As nearest across (its joined cell's furthest atom, of In, moved 0.70 Å)"], "bonding": "shortest distance across 2.16 Å (O–In, the film's atom first); contacts within 1.17 times their covalent radii and 0.7 Å of both atoms' shortest: O–In 3.8 per nm² at 2.16–2.21 Å, Fe–As 2.5 per nm² at 2.66–2.89 Å, La–As 2.5 per nm² at 3.04–3.56 Å", "magnetism": ["bulk LaFeO₃ is antiferromagnetic, with 4.0 µB on Fe, which came lowest from 4 collinear starts in VASP's r²SCAN before it was relaxed, by 93 meV for each magnetic atom; longer and non-collinear orders weren't tried, and the real crystal's may differ", "in our DFT code's spheres, which differ from VASP's, its magnetic atoms nearest the interface have 3.5 to 3.6 µB on Fe, against 3.5 to 3.6 µB on Fe at the bare face; inside the slab they have 3.6 to 3.7 µB on Fe", "LaFeO₃'s cells are counted as magnetic ones, and its slab's moments needn't cancel", "LaFeO₃'s edges leave out spin–orbit coupling", "with spins started as in the bulk, the joined cell has 0.0 µB, and its parts 0.0"], "moments_of_the_structures_atoms_bohr_magnetons": [0.0, -0.0, -0.0, 0.0, 0.0, -0.0, -0.0, 0.0, 0.0, -0.0, -0.0, 0.0, -0.0, -0.0, -0.0, 0.0, -0.0, -0.0, -0.01, -0.0, 0.0, -0.02, 0.0, 0.0, 0.0, 0.0, -0.0, 0.0, 0.0, 0.0, -0.0, 0.0, 0.0, 0.0, -0.0, 0.0, 0.0, 0.0, -0.0, 0.01, 0.01, 0.0, -0.0, 0.05, 0.0, 0.0, 0.0, 0.0, 0.0, 0.0, 0.0, 0.0, 0.0, 0.0, 0.0, 0.0, 0.0, 0.0, -0.0, -0.0, 0.0, 0.0, 0.0, 0.01, -0.0, -0.01, -0.17, 0.17, -0.0, 0.01, 3.57, -3.53, -0.02, 0.0, -0.05, 0.0, 0.05, 0.04, -0.0, -0.01, -3.61, 3.61, -0.0, -0.0, -0.01, -0.01, -0.0, 0.0, -0.0, -0.0, 3.67, -3.65, 0.0, 0.0, -0.01, 0.02, 0.02, -0.01, -0.0, -0.0, -3.65, 3.67, -0.0, -0.0, 0.02, -0.01, -0.01, 0.01, 0.0, -0.0, 3.67, -3.65, -0.0, 0.0, -0.0, 0.01, 0.03, -0.03, 0.0, -0.0, -3.65, 3.63, -0.0, 0.0, 0.0, 0.06, -0.09, -0.04, 0.0, 0.0, 3.52, -3.57, -0.02, -0.0, 0.11, -0.16, -0.17, 0.17, -0.0, 0.01, 3.57, -3.53, -0.02, 0.0, -0.05, 0.0, 0.05, 0.04, -0.0, -0.01, -3.61, 3.61, -0.0, -0.0, -0.01, -0.01, -0.0, 0.0, -0.0, -0.0, 3.67, -3.65, 0.0, 0.0, -0.01, 0.02, 0.02, -0.01, -0.0, -0.0, -3.65, 3.67, -0.0, -0.0, 0.01, -0.01, -0.01, 0.01, -0.0, 0.0, 3.66, -3.65, -0.0, -0.0, -0.0, 0.0, -0.01, -0.0, -0.0, -0.0, -3.65, 3.63, -0.0, -0.0, 0.03, -0.08, -0.03, 0.02, 0.0, -0.01, 3.52, -3.52, 0.04, 0.0, 0.23, -0.11], "structure": {"cell_A": [[4.305, 6.088, 0.0], [-8.609, 6.088, 0.0], [0.0, 0.0, 56.0]], "symbols": "In As In As In As In As In As In As In As In As In As In As In As In As In As In As In As In As In As In As In As In As In As In As In As In As In As In As In As In As In As In As In As In As In As O O La O Fe Fe O La O O O O La O Fe Fe O La O O O O La O Fe Fe O La O O O O La O Fe Fe O La O O O O La O Fe Fe O La O O O O La O Fe Fe O La O O O O La O Fe Fe O La O O O O La O Fe Fe O La O O O O La O Fe Fe O La O O O O La O Fe Fe O La O O O O La O Fe Fe O La O O O O La O Fe Fe O La O O O O La O Fe Fe O La O O O O La O Fe Fe O La O O", "substrate_atoms": 66, "positions_from_the_learned_potential_A": [[-4.3, 6.52, 7.29], [-2.15, 7.81, 6.56], [-2.14, 9.12, 8.87], [-4.3, 10.64, 8.99], [-4.3, 6.11, 11.14], [-2.15, 7.64, 11.08], [-2.15, 9.13, 13.26], [-4.3, 10.65, 13.26], [-4.3, 6.09, 15.41], [-2.15, 7.61, 15.41], [-2.15, 9.13, 17.56], [-4.3, 4.57, 17.56], [-4.3, 6.09, 19.72], [-2.15, 7.61, 19.72], [-2.15, 9.13, 21.87], [-4.3, 10.65, 21.87], [-4.31, 6.13, 24.0], [-2.12, 7.62, 24.05], [-2.11, 9.2, 26.17], [-4.38, 10.45, 26.01], [-4.2, 6.38, 28.03], [-2.16, 7.99, 28.51], [0.0, 0.43, 7.29], [-6.45, 7.81, 6.56], [-6.45, 9.12, 8.87], [0.01, 4.55, 8.99], [0.0, 0.02, 11.14], [-6.45, 7.64, 11.08], [-6.46, 9.13, 13.26], [0.0, 4.57, 13.26], [-4.3, 12.18, 15.41], [-6.46, 7.61, 15.41], [2.15, 3.04, 17.56], [-4.3, 10.65, 17.56], [0.0, 0.0, 19.72], [-6.46, 7.61, 19.72], [2.15, 3.04, 21.87], [0.0, 4.57, 21.87], [4.29, 6.07, 24.01], [-6.5, 7.61, 24.08], [2.0, 2.95, 26.32], [0.0, 4.66, 26.23], [-4.31, 11.94, 28.09], [-6.55, 7.49, 28.5], [0.0, 6.52, 7.29], [-2.15, 1.72, 6.56], [-2.14, 3.03, 8.87], [-4.3, 4.55, 8.99], [0.0, 6.11, 11.14], [-2.15, 1.55, 11.08], [-2.15, 3.04, 13.26], [-4.3, 4.57, 13.26], [-0.0, 6.09, 15.41], [2.15, 7.61, 15.41], [-2.15, 3.04, 17.56], [-0.0, 4.57, 17.56], [0.0, 6.09, 19.72], [2.15, 7.61, 19.72], [-2.15, 3.04, 21.87], [-4.3, 4.57, 21.87], [0.02, 6.08, 24.01], [-2.14, 1.52, 23.95], [-2.04, 3.07, 26.03], [-4.22, 4.58, 26.14], [0.04, 6.62, 28.01], [-1.93, 1.55, 28.07], [-2.51, 9.09, 49.44], [-6.01, 6.97, 49.38], [-4.23, 8.08, 48.38], [-4.3, 3.51, 48.57], [-2.99, 4.85, 48.34], [-1.19, 8.19, 48.39], [2.36, 3.43, 48.52], [-6.37, 5.0, 48.29], [-2.11, 8.59, 46.8], [-4.21, 5.93, 47.2], [-4.14, 10.4, 47.0], [-6.64, 7.22, 46.66], [-2.11, 6.49, 45.68], [-6.14, 4.79, 45.6], [-5.31, 6.45, 45.51], [-3.14, 9.53, 45.5], [-4.45, 8.15, 45.48], [0.07, 0.32, 45.36], [-2.12, 8.45, 44.19], [-3.95, 5.79, 44.28], [-3.94, 10.38, 43.91], [-6.41, 6.91, 43.91], [-4.2, 7.95, 42.91], [-4.52, 3.6, 42.76], [-3.17, 4.94, 42.67], [-1.02, 7.99, 42.67], [-6.13, 9.33, 42.57], [-6.45, 4.98, 42.42], [-2.4, 8.63, 41.42], [-4.24, 6.01, 41.42], [-4.24, 10.58, 41.02], [-6.71, 7.11, 41.02], [-2.15, 6.5, 40.02], [-6.13, 4.76, 39.87], [-5.33, 6.47, 39.77], [-3.17, 9.51, 39.77], [-4.52, 8.17, 39.68], [0.11, 0.34, 39.53], [-2.11, 8.44, 38.53], [-3.94, 5.82, 38.53], [-3.94, 10.38, 38.13], [-6.41, 6.91, 38.12], [-4.2, 7.95, 37.13], [-4.52, 3.6, 36.98], [-3.17, 4.94, 36.88], [-1.02, 7.99, 36.88], [-6.13, 9.33, 36.79], [-6.45, 4.98, 36.63], [-2.4, 8.63, 35.63], [-4.24, 6.01, 35.63], [-4.26, 10.55, 35.29], [-6.66, 7.17, 35.22], [-2.12, 6.51, 34.18], [-6.18, 4.76, 34.12], [-5.34, 6.46, 34.02], [-3.21, 9.52, 34.02], [-4.48, 8.14, 33.81], [0.11, 0.38, 33.78], [-2.18, 8.68, 32.41], [-4.04, 5.68, 32.87], [-4.02, 10.46, 32.55], [-6.36, 6.88, 32.19], [-4.3, 7.96, 31.27], [-4.34, 3.39, 30.97], [-3.28, 4.95, 31.31], [-0.92, 7.79, 31.13], [-6.24, 9.42, 31.31], [-6.43, 4.82, 30.95], [-4.42, 5.86, 30.12], [-4.16, 10.47, 29.73], [1.79, 6.05, 49.44], [-1.71, 3.93, 49.38], [0.07, 5.04, 48.38], [0.0, 0.47, 48.57], [-7.3, 7.89, 48.34], [3.11, 5.15, 48.39], [-1.94, 6.47, 48.52], [-2.07, 1.95, 48.29], [2.2, 5.55, 46.8], [0.1, 2.89, 47.2], [0.16, 7.35, 47.0], [-2.33, 4.17, 46.66], [2.19, 3.45, 45.68], [-1.83, 1.75, 45.6], [-1.01, 3.41, 45.51], [1.17, 6.49, 45.5], [-0.15, 5.11, 45.48], [-4.23, 3.36, 45.36], [2.19, 5.41, 44.19], [0.35, 2.75, 44.28], [0.36, 7.34, 43.91], [-2.11, 3.87, 43.91], [0.11, 4.9, 42.91], [-0.21, 0.56, 42.76], [1.13, 1.9, 42.67], [3.28, 4.94, 42.67], [-1.83, 6.29, 42.57], [-2.15, 1.94, 42.42], [1.9, 5.59, 41.42], [0.07, 2.97, 41.42], [0.06, 7.54, 41.02], [-2.4, 4.06, 41.02], [2.16, 3.46, 40.02], [-1.83, 1.72, 39.87], [-1.02, 3.42, 39.77], [1.13, 6.47, 39.77], [-0.21, 5.12, 39.68], [-4.2, 3.38, 39.53], [2.2, 5.39, 38.53], [0.36, 2.77, 38.53], [0.36, 7.34, 38.13], [-2.11, 3.87, 38.12], [0.11, 4.9, 37.13], [-0.21, 0.56, 36.98], [1.13, 1.9, 36.88], [3.28, 4.94, 36.88], [-1.83, 6.29, 36.79], [-2.15, 1.94, 36.63], [1.9, 5.59, 35.63], [0.07, 2.97, 35.63], [0.06, 7.52, 35.35], [-2.39, 4.1, 35.27], [2.17, 3.47, 34.2], [-1.87, 1.72, 34.14], [-1.02, 3.4, 34.07], [1.11, 6.47, 34.08], [-0.2, 5.1, 34.0], [-4.24, 3.38, 33.89], [2.17, 5.59, 32.65], [0.34, 2.65, 32.91], [0.12, 7.4, 32.71], [-2.14, 3.86, 32.45], [0.05, 4.85, 31.5], [-0.18, 0.53, 31.16], [1.06, 1.99, 30.99], [3.38, 4.88, 31.21], [-1.98, 6.25, 31.32], [-2.12, 1.88, 31.09], [-0.28, 3.07, 30.23], [0.38, 6.71, 30.14]], "relaxed_positions_A": [[-4.3, 6.52, 7.29], [-2.15, 7.81, 6.56], [-2.14, 9.12, 8.87], [-4.3, 10.64, 8.99], [-4.3, 6.11, 11.14], [-2.15, 7.64, 11.08], [-2.15, 9.13, 13.26], [-4.3, 10.65, 13.26], [-4.3, 6.09, 15.41], [-2.15, 7.61, 15.41], [-2.15, 9.13, 17.56], [-4.3, 4.57, 17.56], [-4.3, 6.09, 19.72], [-2.15, 7.61, 19.72], [-2.15, 9.13, 21.87], [-4.3, 10.65, 21.87], [-4.3, 6.12, 24.0], [-2.11, 7.62, 24.04], [-2.11, 9.2, 26.17], [-4.38, 10.46, 25.98], [-4.2, 6.4, 28.03], [-2.15, 7.99, 28.5], [0.0, 0.43, 7.29], [-6.45, 7.81, 6.56], [-6.45, 9.12, 8.87], [0.01, 4.55, 8.99], [0.0, 0.02, 11.14], [-6.45, 7.64, 11.08], [-6.46, 9.13, 13.26], [0.0, 4.57, 13.26], [-4.3, 12.18, 15.41], [-6.46, 7.61, 15.41], [2.15, 3.04, 17.56], [-4.3, 10.65, 17.56], [0.0, 0.0, 19.72], [-6.46, 7.61, 19.72], [2.15, 3.04, 21.87], [0.0, 4.57, 21.87], [4.29, 6.08, 23.99], [-6.49, 7.61, 24.06], [2.01, 2.97, 26.29], [0.0, 4.67, 26.21], [-4.32, 11.95, 28.07], [-6.56, 7.51, 28.45], [0.0, 6.52, 7.29], [-2.15, 1.72, 6.56], [-2.14, 3.03, 8.87], [-4.3, 4.55, 8.99], [0.0, 6.11, 11.14], [-2.15, 1.55, 11.08], [-2.15, 3.04, 13.26], [-4.3, 4.57, 13.26], [0.0, 6.09, 15.41], [2.15, 7.61, 15.41], [-2.15, 3.04, 17.56], [0.0, 4.57, 17.56], [0.0, 6.09, 19.72], [2.15, 7.61, 19.72], [-2.15, 3.04, 21.87], [-4.3, 4.57, 21.87], [0.02, 6.08, 24.01], [-2.15, 1.52, 23.95], [-2.04, 3.08, 26.02], [-4.22, 4.58, 26.15], [0.04, 6.61, 28.01], [-1.93, 1.59, 28.09], [-2.54, 9.11, 49.54], [-6.04, 6.99, 49.47], [-4.26, 8.1, 48.47], [-4.33, 3.53, 48.66], [-3.02, 4.87, 48.43], [-1.22, 8.21, 48.48], [2.33, 3.45, 48.61], [-6.4, 5.01, 48.38], [-2.14, 8.61, 46.89], [-4.24, 5.95, 47.29], [-4.17, 10.42, 47.09], [-6.67, 7.23, 46.75], [-2.14, 6.51, 45.77], [-6.17, 4.81, 45.69], [-5.34, 6.47, 45.6], [-3.17, 9.55, 45.59], [-4.48, 8.17, 45.57], [0.04, 0.34, 45.46], [-2.15, 8.47, 44.28], [-3.98, 5.81, 44.37], [-3.97, 10.4, 44.0], [-6.44, 6.93, 44.0], [-4.23, 7.97, 43.0], [-4.55, 3.62, 42.85], [-3.2, 4.96, 42.76], [-1.05, 8.01, 42.76], [-6.16, 9.35, 42.66], [-6.48, 5.0, 42.51], [-2.43, 8.65, 41.51], [-4.27, 6.03, 41.51], [-4.27, 10.6, 41.11], [-6.74, 7.13, 41.11], [-2.18, 6.52, 40.11], [-6.16, 4.78, 39.96], [-5.36, 6.48, 39.86], [-3.2, 9.53, 39.86], [-4.55, 8.19, 39.77], [0.08, 0.36, 39.62], [-2.14, 8.46, 38.62], [-3.97, 5.84, 38.62], [-3.97, 10.4, 38.22], [-6.44, 6.93, 38.21], [-4.23, 7.97, 37.22], [-4.55, 3.62, 37.07], [-3.2, 4.96, 36.97], [-1.05, 8.01, 36.97], [-6.16, 9.35, 36.88], [-6.48, 5.0, 36.72], [-2.43, 8.65, 35.73], [-4.27, 6.03, 35.72], [-4.29, 10.6, 35.31], [-6.71, 7.17, 35.28], [-2.14, 6.52, 34.27], [-6.16, 4.75, 34.19], [-5.36, 6.47, 34.05], [-3.21, 9.52, 34.05], [-4.52, 8.16, 33.85], [0.13, 0.39, 33.73], [-2.17, 8.62, 32.52], [-4.0, 5.68, 32.9], [-4.0, 10.43, 32.5], [-6.34, 6.83, 32.22], [-4.32, 7.95, 31.33], [-4.35, 3.39, 30.99], [-3.26, 4.95, 31.31], [-0.93, 7.78, 31.11], [-6.26, 9.41, 31.26], [-6.41, 4.81, 30.93], [-4.45, 5.89, 30.11], [-4.1, 10.48, 29.7], [1.76, 6.07, 49.54], [-1.74, 3.95, 49.47], [0.04, 5.06, 48.47], [-0.03, 0.49, 48.66], [-7.33, 7.91, 48.43], [3.08, 5.16, 48.48], [-1.97, 6.49, 48.61], [-2.1, 1.97, 48.38], [2.16, 5.57, 46.89], [0.07, 2.91, 47.29], [0.13, 7.37, 47.09], [-2.36, 4.19, 46.75], [2.16, 3.47, 45.77], [-1.86, 1.77, 45.69], [-1.04, 3.43, 45.6], [1.14, 6.51, 45.59], [-0.18, 5.13, 45.57], [-4.26, 3.38, 45.46], [2.16, 5.43, 44.28], [0.32, 2.77, 44.37], [0.33, 7.36, 44.0], [-2.14, 3.89, 44.0], [0.08, 4.92, 43.0], [-0.24, 0.58, 42.85], [1.1, 1.92, 42.76], [3.25, 4.96, 42.76], [-1.86, 6.3, 42.66], [-2.18, 1.96, 42.51], [1.87, 5.61, 41.51], [0.04, 2.99, 41.51], [0.03, 7.56, 41.11], [-2.43, 4.08, 41.11], [2.13, 3.48, 40.11], [-1.86, 1.74, 39.96], [-1.05, 3.44, 39.86], [1.1, 6.49, 39.86], [-0.24, 5.14, 39.77], [-4.23, 3.4, 39.62], [2.17, 5.41, 38.62], [0.33, 2.79, 38.62], [0.33, 7.36, 38.22], [-2.14, 3.89, 38.21], [0.08, 4.92, 37.22], [-0.24, 0.58, 37.07], [1.1, 1.92, 36.97], [3.25, 4.96, 36.97], [-1.86, 6.3, 36.88], [-2.18, 1.96, 36.72], [1.87, 5.61, 35.73], [0.04, 2.99, 35.72], [0.03, 7.56, 35.39], [-2.44, 4.1, 35.32], [2.16, 3.48, 34.29], [-1.83, 1.69, 34.23], [-1.03, 3.4, 34.12], [1.12, 6.47, 34.12], [-0.24, 5.13, 34.05], [-4.24, 3.37, 33.88], [2.19, 5.56, 32.7], [0.36, 2.67, 32.95], [0.16, 7.39, 32.69], [-2.13, 3.83, 32.47], [0.06, 4.85, 31.55], [-0.17, 0.53, 31.15], [1.06, 1.99, 30.85], [3.38, 4.87, 31.17], [-1.97, 6.25, 31.27], [-2.12, 1.86, 31.11], [-0.3, 3.08, 30.21], [0.43, 6.64, 30.14]], "largest_force_eV_per_A": 0.06}, "notes_on_the_results": {"warnings": ["r²SCAN all but closes InAs's gap, so its edges are less sure.", "In the slab of LaFeO₃, the elements' potentials have shifted from the bulk's by amounts that differ by 0.38 eV, and their mean places its edges.", "LaFeO₃'s bare levels, and so the dipole, are those of its partly filled plane, and may be far from a real surface's. So may the line-up, where the crystals hardly bond."]}, "run_times": ["structure search with the learned potential PET-MAD and D3 (206 atoms): 740 s on 16 vCPUs (AMD EPYC).", "r²SCAN+rVV10 potentials and edges of a bulk crystal in our DFT code, 2 runs (2 to 20 atoms): 4 to 11 s each on 16 vCPUs (AMD EPYC).", "HSE06 band edges of a bulk crystal in our DFT code, 2 runs (2 to 20 atoms): 6 to 29 s each on 16 vCPUs (AMD EPYC).", "r²SCAN+rVV10 relaxation of a slab in our DFT code, 6 runs (66 to 206 atoms): 78 to 3,653 s each on 16 vCPUs (AMD EPYC, Intel Xeon).", "r²SCAN+rVV10 single point of a slab in our DFT code, 2 runs (206 atoms): 406 to 576 s each on 60 vCPUs (Intel Xeon).", "r²SCAN+rVV10 single point of a slab in our DFT code, 3 runs (66 to 140 atoms): 45 to 264 s each on 16 vCPUs (AMD EPYC)."]}